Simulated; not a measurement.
{"material": "amorphous Si₉₄Ti₆ oxynitride with 28% N", "family": "silicate, aluminate and oxynitride glasses", "design": {"Al": 0, "Mg": 0, "Sr": 0, "La": 0, "Y": 0, "Sc": 0, "Ta": 0, "Ti": 6, "nitrogen": 28}, "nominal_atomic_percent": {"Si": 34.13, "Ti": 2.18, "O": 45.86, "N": 17.83}, "method": "One small cell of this glass, which a learned potential quenched from the melt. r²SCAN in the DFT code relaxed the atoms without spin, in a cell whose volume the potential had set, and HSE06 was run on the result. A gap lies between a cell's highest filled and lowest empty levels at Γ, so tail and defect states count. The formation energy is from the elements' crystals and O₂ and N₂ molecules, with no correction. The quench is many orders of magnitude faster than any real melt's, and the glass has no hydrogen or pores, so a deposited film may be denser or lighter. This composition may crystallise, unmix or lose nitrogen when it is really melted.", "check_against_measurements": "None of these values has been checked against measurements.", "atoms_in_the_cell": {"N": 14, "O": 37, "Si": 27, "Ti": 2}, "shows_crystalline_order": false, "formation_energy_ev_per_atom": -2.304, "r2scan_gap_ev": 2.798, "hse06_gap_ev": 3.869, "relaxation": {"converged": true, "steps": 8, "energy_change_ev": -0.142, "largest_force_left_ev_per_angstrom": 0.025}, "structure_from_the_learned_potential": {"cubic_cell_side_angstrom": 10.212, "positions_angstrom": {"N": [[4.066, 5.864, 3.899], [6.934, 8.138, 9.205], [3.161, 8.008, 3.033], [1.838, 4.398, 6.006], [3.936, 3.07, 4.564], [7.528, 2.773, 3.706], [5.763, 0.037, 9.785], [8.105, 5.957, 3.87], [0.557, 5.626, 0.085], [7.557, 7.521, 6.402], [5.865, 3.144, 9.067], [6.802, 2.105, 0.872], [8.048, 8.581, 2.127], [0.656, 9.31, 2.441]], "O": [[8.24, 1.709, 6.107], [1.382, 6.124, 3.956], [8.218, 1.812, 8.729], [1.475, 0.735, 0.461], [9.992, 3.169, 7.291], [3.124, 0.324, 3.686], [9.094, 0.102, 0.447], [0.405, 8.434, 10.064], [5.798, 9.492, 7.126], [9.607, 4.033, 4.861], [4.392, 4.215, 7.025], [2.882, 1.925, 6.776], [5.335, 8.178, 4.878], [2.425, 9.459, 7.426], [1.644, 7.047, 8.442], [8.998, 0.575, 3.62], [5.92, 7.141, 2.502], [9.044, 6.717, 8.575], [5.232, 1.492, 2.869], [5.568, 4.034, 2.482], [0.036, 0.556, 7.425], [9.437, 4.163, 2.211], [9.21, 8.304, 4.47], [10.118, 6.408, 5.988], [1.435, 9.402, 5.017], [2.727, 2.389, 2.276], [8.167, 6.123, 1.166], [2.635, 7.038, 6.212], [6.298, 5.677, 8.263], [3.846, 1.776, 0.069], [1.792, 3.374, 0.129], [3.655, 5.008, 9.432], [0.902, 1.932, 5.194], [4.191, 7.996, 8.467], [6.938, 10.15, 4.912], [2.704, 5.524, 1.615], [8.546, 4.058, 9.937]], "Si": [[2.408, 2.019, 0.718], [4.591, 4.344, 3.705], [3.248, 3.39, 6.192], [6.39, 2.562, 2.443], [2.229, 4.944, 0.148], [5.416, 1.692, 9.997], [1.467, 6.042, 5.618], [0.398, 9.763, 0.779], [5.032, 4.571, 8.5], [2.759, 7.91, 7.624], [5.522, 8.978, 8.651], [6.491, 8.849, 5.82], [0.484, 3.357, 5.82], [9.276, 9.247, 3.162], [7.478, 2.91, 9.68], [7.908, 1.249, 4.607], [2.631, 6.367, 2.99], [9.312, 4.993, 0.804], [2.059, 9.292, 3.52], [7.567, 6.943, 2.454], [8.61, 4.238, 3.636], [3.716, 1.766, 3.406], [8.756, 6.949, 5.231], [4.74, 7.447, 3.593], [7.455, 6.919, 8.112], [9.175, 1.763, 7.435], [0.277, 7.002, 9.308]], "Ti": [[1.575, 0.518, 6.358], [7.48, 9.433, 0.375]]}}, "structure_relaxed_by_dft": {"cubic_cell_side_angstrom": 10.212, "positions_angstrom": {"N": [[4.118, 5.875, 3.876], [6.937, 8.181, 9.208], [3.179, 8.015, 3.036], [1.836, 4.397, 5.982], [3.944, 3.089, 4.535], [7.511, 2.765, 3.707], [5.71, 0.046, 9.747], [8.102, 5.977, 3.857], [0.555, 5.621, 0.103], [7.559, 7.531, 6.417], [5.858, 3.16, 9.083], [6.813, 2.034, 0.855], [8.068, 8.614, 2.115], [0.676, 9.331, 2.449]], "O": [[8.286, 1.735, 6.099], [1.394, 6.163, 3.957], [8.224, 1.826, 8.71], [1.506, 0.686, 0.417], [10.017, 3.188, 7.298], [3.158, 0.305, 3.814], [9.117, 0.122, 0.453], [0.375, 8.403, 10.084], [5.761, 9.482, 7.111], [9.595, 4.029, 4.853], [4.383, 4.236, 7.024], [2.905, 1.931, 6.766], [5.385, 8.173, 4.841], [2.409, 9.454, 7.448], [1.638, 7.027, 8.441], [9.011, 0.596, 3.619], [5.935, 7.154, 2.444], [9.037, 6.694, 8.58], [5.224, 1.454, 2.847], [5.57, 3.992, 2.438], [0.057, 0.563, 7.433], [9.386, 4.163, 2.206], [9.181, 8.327, 4.477], [10.11, 6.407, 5.978], [1.392, 9.366, 5.023], [2.691, 2.293, 2.307], [8.168, 6.151, 1.151], [2.631, 7.04, 6.216], [6.283, 5.708, 8.295], [3.841, 1.838, 0.084], [1.749, 3.356, 0.184], [3.631, 4.973, 9.444], [0.881, 1.912, 5.217], [4.188, 7.954, 8.459], [6.956, 10.162, 4.927], [2.688, 5.497, 1.64], [8.514, 4.076, 9.942]], "Si": [[2.394, 1.993, 0.738], [4.609, 4.342, 3.662], [3.252, 3.394, 6.188], [6.395, 2.514, 2.427], [2.214, 4.916, 0.17], [5.39, 1.69, 9.983], [1.468, 6.045, 5.617], [0.41, 9.742, 0.775], [5.027, 4.577, 8.502], [2.75, 7.909, 7.627], [5.491, 8.977, 8.641], [6.495, 8.862, 5.822], [0.482, 3.348, 5.815], [9.285, 9.27, 3.169], [7.479, 2.902, 9.673], [7.927, 1.257, 4.619], [2.665, 6.364, 3.006], [9.288, 5.003, 0.808], [2.069, 9.298, 3.554], [7.582, 6.981, 2.432], [8.593, 4.246, 3.644], [3.722, 1.732, 3.426], [8.755, 6.966, 5.232], [4.78, 7.461, 3.556], [7.459, 6.946, 8.132], [9.211, 1.782, 7.431], [0.275, 6.985, 9.307]], "Ti": [[1.584, 0.505, 6.348], [7.484, 9.509, 0.353]]}}, "run_times": ["a learned potential's quench at 7 K/ps in LAMMPS, 4 melts to a run, 4 runs (397 to 402 atoms): 3,473 to 4,824 s each on 4 vCPUs (AMD EPYC, Intel Xeon).", "a learned potential's quench of 6 small cells in LAMMPS (80 atoms): 274 s on 4 vCPUs (AMD EPYC).", "r²SCAN relaxation, 6 runs (77 to 80 atoms): 13 to 149 s each on 16 vCPUs (AMD EPYC, Intel Xeon).", "r²SCAN single point, 6 runs (77 to 80 atoms): 5 to 17 s each on 16 vCPUs (AMD EPYC, Intel Xeon).", "HSE06 single point, 6 runs (77 to 80 atoms): 14 to 26 s each on 16 vCPUs (AMD EPYC, Intel Xeon)."]}